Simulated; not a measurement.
{"material": "Fm-3m ZrN(100) on Ia-3 Lu₂O₃(100)", "family": "metals on semiconductors and insulators", "design": {"substrate": "Lu2O3", "film": "ZrN", "fit": 1}, "method": "One abrupt interface between two stoichiometric slabs in vacuum, at 0 K, with the film strained to the substrate. Indices are on the axes of each space group's standard setting. Each crystal was relaxed beforehand in r²SCAN+rVV10 in VASP. The learned potential PET-MAD ranked its faces and endings, and with D3 chose the arrangement, and but for magnetic metals and some other magnets set the film's thinning and inner displacements and each slab's far face, which DFT holds as they are. r²SCAN+rVV10 in our DFT code (PAW, 480 eV, dipole correction) relaxed up to 6 Å on each side of the interface, and the same atoms of each slab alone, for up to three pairs of endings. The values are those of the pair with the highest work of separation less the cost of its two cuts, which is the potential's less what the bare slabs gain in DFT. Band edges are those of the unstrained bulk crystals in HSE06, plus any spin–orbit shift from r²SCAN in VASP, lined up by the atoms' potentials in each slab's middle, and followed to the interface along any field there.", "check_against_measurements": {"summary": "The barriers were compared with published measurements on 249 pairs, whatever face was measured and with a pair's two barriers related by its measured gap, and were 0.45 eV off for electrons and 0.53 for holes (root mean square), with the largest misses on wide gaps. Their differences between two substrates under one metal beat predicting none, though for electrons only narrowly without the gaps of over 5 eV, but those between two metals on one substrate didn't: they were 0.44 eV off against 0.38, though 70% of those measured at 0.2 eV or more had the right sign. The works were compared with those of 62 pairs, mostly from liquid drops on ceramics or glass and then raised by 28% (the median by which the solid metals' calculated surface energies exceed their liquids' measured surface tensions), and were 0.76 J/m² too high on average, most of all on nitrides, SiC and diamond, and their differences were worse than predicting none (1.04 against 0.54 J/m²). The dipole is unchecked. Where two metals' barriers were calculated to differ by 0.65 eV or more, the measured difference was typically a third of that, so a ranking of metals is the calculation's, and may not hold in real contacts. The 25 electron barriers that were calculated at 0.6 eV or less, with 1.5 eV or more for holes, were 0.5 eV too low on average. About a fifth of the library was added after this comparison: most of its magnets, ordered alloys and semimetals, every crystal of over 24 atoms, and those with Pr, Nd or a noble gas. Eleven electron barriers with those metals, seven of them Cr's, were then 0.77 eV off, or 0.43 without Cr on BN, which was 2.2 eV too low. Three more were stopped unfinished.", "properties": {"electron barrier": {"bar": "missed, with an error in a change of substrate of 0.63 eV, against a bar of 0.40 and 1.31 for predicting no change", "least_change_taken_as_resolved": "0.65 eV"}, "hole barrier": {"bar": "missed, with an error in a change of substrate of 0.80 eV, against a bar of 0.40 and 1.71 for predicting no change", "least_change_taken_as_resolved": "0.8 eV"}}, "failed": {"a barrier's change between two metals on one substrate": "an error of 0.44 eV, against a bar of 0.40 and 0.38 for predicting no change", "work of separation": "an error in a change of 1.04 J/m², against a bar of 0.45 and 0.54 for predicting no change"}}, "warnings": ["The 4f electrons of Lu are held in the core, as for a trivalent atom, by pslibrary's PAW files with an added f projector that was set by agreement with VASP.", "Only those faces of Lu₂O₃ that have small cells were tried, so it may have one of lower energy.", "Nothing tests how far the two crystals would react in time, or whether this interface could be grown. Other faces, endings or oxygen contents can give very different values."], "caution": "Some of these results are doubtful; see the notes after them.", "substrate": {"formula": "Lu2O3", "space_group": "Ia-3", "face": "(100)", "cells_in_the_ending": 1, "outer_planes_before_relaxing": "O, Lu₂ at 1.2 Å, Lu₂ at 1.6 Å, O₇ at 2.4 Å (the cut goes through a plane of O₈, and leaves it partly filled, with O)", "on_the_relaxed_bare_face": "each element's outermost atom lies at a depth of 0.0 Å for O and 1.1 Å for Lu", "hse06_gap_eV": 5.72, "r2scan_rvv10_gap_without_spin_orbit_coupling_eV": 4.64, "spin_orbit_coupling_included": true, "bare_ionisation_energy_eV": 6.32, "bare_electron_affinity_eV": 0.6}, "film": {"formula": "ZrN", "space_group": "Fm-3m", "face": "(100)", "cells_in_the_ending": 1, "outer_planes_before_relaxing": "ZrN, ZrN at 2.3 Å", "on_the_relaxed_bare_face": "each element's outermost atom lies at a depth of 0.0 Å for N and 0.2 Å for Zr", "note": "The lattice lengths are the unstrained crystal's, and the bare levels the strained film's.", "bare_work_function_eV": 2.19}, "fit": "10 cells of ZrN(100) on 1 of Lu₂O₃(100), with [021] along [001], in 104.8 Å² and 280 atoms; the film is strained by +0.0% and +0.0% in the plane and +0.2% along its normal", "values": {"electron_barrier_eV": 1.0, "hole_barrier_eV": 4.71, "work_of_separation_J_per_m2": 1.4, "shortest_distance_across_A": 2.06, "interface_dipole_eV": 0.59}, "standard_errors": {"electron_barrier_eV": 0.15, "hole_barrier_eV": 0.15, "interface_dipole_eV": 0.15}, "definitions": {"electron_barrier_eV": "The substrate's conduction edge less the Fermi level.", "hole_barrier_eV": "The Fermi level less the substrate's valence edge.", "work_of_separation_J_per_m2": "The energy to part the interface into two relaxed slabs, with the film still strained.", "shortest_distance_across_A": "The shortest distance between an atom of the substrate and one of the film.", "interface_dipole_eV": "How far joining raises the film's levels against the substrate's, from where a common vacuum level puts them.", "standard_errors": "Rough allowances for tied endings, a field in a slab, charge in r²SCAN's bands or a semimetal's gap on the k-mesh. They aren't statistical, and leave out the method's own error."}, "search": ["the learned potential PET-MAD, with D3's dispersion, relaxed 32 placings of 2 pairs of endings, and has a work of separation of 1.45 J/m² for this one", "Lu₂O₃ ends, before relaxing and in one cell of its face, in O, Lu₂ at 1.2 Å, Lu₂ at 1.6 Å, O₇ at 2.4 Å (the cut goes through a plane of O₈, and leaves it partly filled, with O)", "ZrN ends, before relaxing and in one cell of its face, in ZrN, ZrN at 2.3 Å"], "other_endings": ["in the same DFT with Lu₂O₃ ending in O₂, Lu₂ at 1.2 Å, Lu₂ at 1.6 Å, O₆ at 2.4 Å (the cut goes through a plane of O₈, and leaves it partly filled, with O₂), which ranks 0.11 J/m² behind: electron barrier 1.89 eV, hole barrier 3.83 eV, dipole −1.78 eV and work of separation 1.21 J/m², with a bare ionisation energy of 7.80 eV for Lu₂O₃ and Zr–O nearest across (its joined cell's furthest atom, of O, moved 0.50 Å; less sure, for states deep in a bare slab's gap)"], "bonding": "shortest distance across 2.06 Å (Zr–O, the film's atom first); contacts within 1.17 times their covalent radii and 0.7 Å of both atoms' shortest: Zr–O 4.8 per nm² at 2.06–2.36 Å, N–Lu 4.8 per nm² at 2.23–2.82 Å, Zr–Lu 1.0 per nm² at 2.80 Å", "structure": {"cell_A": [[10.239, 0.0, 0.0], [0.0, 10.239, 0.0], [0.0, 0.0, 48.0]], "symbols": "O Lu Lu Lu Lu O O O O O O O O O O O Lu Lu Lu Lu Lu Lu Lu Lu O O O O O O O O O O O O Lu Lu Lu Lu Lu Lu Lu Lu O O O O O O O O O O O O Lu Lu Lu Lu Lu Lu Lu Lu O O O O O O O O O O O O Lu Lu Lu Lu Lu Lu Lu Lu O O O O O O O O O O O O Lu Lu Lu Lu Lu Lu Lu Lu O O O O O O O O O O O O Lu Lu Lu Lu Lu Lu Lu Lu O O O O O O O O O O O O Lu Lu Lu Lu Lu Lu Lu Lu O O O O O O O O O O O Lu Lu Lu Lu O Zr N Zr N Zr N Zr N Zr N Zr N Zr N Zr N Zr N Zr N Zr N Zr N Zr N Zr N Zr N Zr N Zr N Zr N Zr N Zr N Zr N Zr N Zr N Zr N Zr N Zr N Zr N Zr N Zr N Zr N Zr N Zr N Zr N Zr N Zr N Zr N Zr N Zr N Zr N Zr N Zr N Zr N Zr N Zr N Zr N Zr N Zr N Zr N Zr N Zr N Zr N Zr N Zr N Zr N Zr N Zr N Zr N Zr N Zr N Zr N", "substrate_atoms": 160, "positions_from_the_learned_potential_A": [[8.64, 6.4, 6.55], [4.77, 7.44, 7.76], [9.75, 7.62, 7.76], [2.53, 0.13, 8.09], [7.92, 5.1, 8.01], [1.36, 8.55, 8.49], [9.25, 3.62, 8.77], [6.37, 6.76, 8.71], [3.85, 1.58, 8.73], [3.63, 6.19, 8.81], [8.79, 9.01, 8.84], [6.96, 0.85, 8.98], [6.46, 4.0, 9.2], [1.24, 1.13, 9.29], [9.1, 6.34, 9.32], [4.07, 9.03, 8.85], [7.63, 7.8, 10.2], [7.76, 2.46, 9.94], [2.67, 2.43, 10.25], [2.55, 7.62, 10.16], [5.29, 0.43, 9.98], [10.12, 4.73, 10.31], [10.18, 9.93, 10.16], [5.22, 5.33, 10.17], [9.19, 1.22, 11.25], [4.03, 3.87, 11.21], [6.14, 9.03, 11.21], [1.13, 6.34, 11.16], [3.58, 1.1, 11.54], [1.57, 9.1, 11.47], [6.69, 6.24, 11.53], [8.69, 4.01, 11.59], [3.88, 6.68, 11.63], [6.37, 1.62, 11.62], [8.98, 8.69, 11.68], [1.26, 3.55, 11.54], [2.58, 5.12, 12.42], [7.64, 0.05, 12.41], [9.9, 2.55, 12.77], [0.33, 7.69, 12.75], [5.44, 7.68, 12.75], [4.82, 2.54, 12.76], [7.67, 5.12, 13.11], [2.56, 10.23, 13.09], [6.35, 3.56, 13.89], [3.89, 8.68, 13.89], [1.23, 1.56, 13.89], [9.01, 6.68, 13.89], [6.68, 9.13, 14.01], [8.68, 1.11, 14.01], [3.56, 4.01, 14.01], [1.56, 6.23, 14.01], [1.11, 9.01, 14.35], [6.23, 6.35, 14.35], [4.01, 1.23, 14.35], [9.13, 3.89, 14.35], [2.56, 2.56, 15.34], [2.56, 7.68, 15.34], [7.68, 7.68, 15.34], [7.68, 2.56, 15.34], [0.0, 5.46, 15.34], [5.12, 9.9, 15.34], [5.12, 4.78, 15.34], [0.0, 0.34, 15.34], [4.01, 6.35, 16.34], [9.13, 9.01, 16.34], [1.11, 3.89, 16.34], [6.23, 1.23, 16.34], [8.68, 6.23, 16.67], [6.68, 4.01, 16.67], [1.56, 1.11, 16.67], [3.56, 9.13, 16.67], [9.01, 1.56, 16.79], [1.23, 6.68, 16.79], [3.89, 3.56, 16.79], [6.35, 8.68, 16.79], [7.68, 0.0, 17.56], [2.56, 5.12, 17.56], [4.78, 7.68, 17.9], [5.46, 2.56, 17.9], [0.34, 2.56, 17.9], [9.9, 7.68, 17.9], [2.56, 0.0, 18.24], [7.68, 5.12, 18.24], [1.23, 8.68, 19.01], [9.01, 3.56, 19.01], [6.35, 6.68, 19.01], [3.89, 1.56, 19.01], [1.56, 4.01, 19.13], [3.56, 6.23, 19.13], [8.68, 9.13, 19.13], [6.68, 1.11, 19.13], [6.23, 3.89, 19.47], [1.11, 1.23, 19.47], [9.13, 6.35, 19.47], [4.01, 9.01, 19.47], [7.68, 7.68, 20.46], [7.68, 2.56, 20.46], [2.56, 2.56, 20.46], [2.56, 7.68, 20.46], [5.12, 0.34, 20.46], [0.0, 4.78, 20.46], [0.0, 9.9, 20.46], [5.12, 5.46, 20.46], [9.13, 1.23, 21.46], [4.01, 3.89, 21.46], [6.23, 9.01, 21.46], [1.11, 6.35, 21.46], [3.56, 1.11, 21.79], [1.56, 9.13, 21.79], [6.68, 6.23, 21.79], [8.68, 4.01, 21.79], [3.89, 6.68, 21.91], [6.35, 1.56, 21.91], [9.01, 8.68, 21.91], [1.23, 3.56, 21.91], [2.53, 5.11, 22.75], [7.67, 0.02, 22.68], [9.93, 2.56, 23.02], [0.33, 7.66, 23.07], [5.4, 7.75, 22.98], [4.81, 2.56, 22.97], [7.73, 5.2, 23.31], [2.6, 10.16, 23.33], [6.38, 3.67, 24.0], [3.87, 8.61, 24.32], [1.27, 1.46, 24.12], [8.99, 6.73, 24.39], [6.64, 9.2, 24.33], [8.67, 1.15, 24.25], [3.6, 3.93, 24.3], [1.53, 6.23, 24.44], [1.12, 8.96, 24.59], [6.23, 6.47, 24.5], [4.13, 1.15, 24.52], [9.13, 3.96, 24.62], [2.67, 2.34, 25.5], [2.5, 7.79, 25.87], [7.52, 7.82, 25.63], [7.64, 2.66, 25.47], [10.19, 5.44, 25.71], [5.01, 9.86, 25.75], [5.11, 5.03, 25.37], [10.21, 0.21, 25.53], [3.82, 6.14, 26.62], [8.96, 9.05, 26.54], [1.31, 3.82, 26.01], [6.18, 1.34, 26.6], [6.54, 4.21, 26.71], [1.53, 0.89, 26.96], [3.39, 9.41, 27.16], [8.99, 1.64, 26.95], [1.26, 7.02, 27.53], [3.3, 3.1, 27.62], [6.27, 8.76, 27.17], [7.63, 0.07, 27.59], [2.29, 5.09, 27.59], [5.36, 2.91, 27.77], [0.44, 2.57, 27.62], [10.22, 4.62, 27.91], [0.23, 9.25, 41.25], [2.28, 0.03, 41.45], [1.25, 7.2, 39.06], [0.23, 9.25, 39.09], [0.23, 9.25, 36.78], [8.42, 8.23, 36.78], [1.25, 7.2, 34.49], [0.23, 9.25, 34.49], [0.3, 9.26, 32.18], [1.26, 7.22, 32.11], [1.23, 7.31, 29.69], [0.29, 9.28, 29.79], [1.25, 2.08, 41.25], [3.3, 3.11, 41.45], [2.27, 0.04, 39.06], [1.25, 2.08, 39.09], [1.25, 2.08, 36.78], [9.44, 1.06, 36.78], [2.27, 0.04, 34.49], [1.25, 2.08, 34.49], [1.27, 2.07, 32.17], [2.27, 0.03, 32.23], [2.47, 10.18, 28.81], [1.19, 2.1, 29.76], [2.28, 5.16, 41.25], [4.32, 6.18, 41.45], [3.3, 3.11, 39.06], [2.27, 5.16, 39.09], [2.27, 5.16, 36.78], [0.23, 4.13, 36.78], [3.3, 3.11, 34.49], [2.27, 5.16, 34.49], [2.27, 5.17, 32.17], [3.28, 3.1, 32.2], [3.22, 3.03, 29.97], [2.29, 5.18, 29.84], [7.39, 0.04, 41.25], [9.44, 1.06, 41.45], [8.42, 8.23, 39.06], [7.39, 0.04, 39.09], [7.39, 0.04, 36.78], [5.35, 9.25, 36.78], [8.42, 8.23, 34.49], [7.39, 0.04, 34.49], [7.39, 0.0, 32.2], [8.43, 8.22, 32.19], [8.41, 8.18, 30.05], [7.44, 0.01, 29.83], [8.42, 3.11, 41.25], [0.23, 4.13, 41.45], [9.44, 1.06, 39.06], [8.42, 3.11, 39.09], [8.42, 3.11, 36.78], [6.37, 2.08, 36.78], [9.44, 1.06, 34.49], [8.42, 3.11, 34.49], [8.45, 3.12, 32.25], [9.46, 1.05, 32.24], [9.49, 1.03, 30.11], [8.41, 3.09, 29.94], [9.44, 6.18, 41.25], [1.25, 7.2, 41.45], [0.23, 4.13, 39.06], [9.44, 6.18, 39.09], [9.44, 6.18, 36.78], [7.39, 5.16, 36.78], [0.23, 4.13, 34.49], [9.44, 6.18, 34.49], [9.46, 6.21, 32.24], [0.24, 4.15, 32.23], [0.09, 4.3, 29.99], [9.39, 6.26, 29.96], [4.32, 1.06, 41.25], [6.37, 2.08, 41.45], [5.35, 9.25, 39.06], [4.32, 1.06, 39.09], [4.32, 1.06, 36.78], [2.27, 0.04, 36.78], [5.35, 9.25, 34.49], [4.32, 1.06, 34.49], [4.26, 1.02, 32.16], [5.33, 9.24, 32.14], [5.34, 9.18, 29.89], [4.29, 1.0, 29.67], [5.35, 4.13, 41.25], [7.4, 5.15, 41.45], [6.37, 2.09, 39.06], [5.35, 4.13, 39.09], [5.35, 4.13, 36.78], [3.3, 3.11, 36.78], [6.37, 2.08, 34.49], [5.35, 4.13, 34.49], [5.31, 4.11, 32.18], [6.36, 2.07, 32.28], [6.47, 2.03, 30.2], [5.35, 4.06, 29.81], [6.37, 7.2, 41.25], [8.42, 8.23, 41.45], [7.39, 5.16, 39.06], [6.37, 7.2, 39.09], [6.37, 7.2, 36.78], [4.32, 6.18, 36.78], [7.39, 5.16, 34.49], [6.37, 7.2, 34.49], [6.34, 7.21, 32.21], [7.39, 5.16, 32.2], [7.37, 5.14, 30.04], [6.39, 7.17, 29.87], [3.3, 8.23, 41.25], [5.35, 9.25, 41.45], [4.32, 6.18, 39.06], [3.3, 8.23, 39.09], [3.3, 8.23, 36.78], [1.25, 7.2, 36.78], [4.32, 6.18, 34.49], [3.3, 8.23, 34.49], [3.27, 8.27, 32.14], [4.3, 6.19, 32.16], [4.38, 6.19, 30.0], [3.3, 8.25, 29.82]], "relaxed_positions_A": [[8.64, 6.4, 6.55], [4.77, 7.44, 7.76], [9.75, 7.62, 7.76], [2.53, 0.13, 8.09], [7.92, 5.1, 8.01], [1.36, 8.55, 8.49], [9.25, 3.62, 8.77], [6.37, 6.76, 8.71], [3.85, 1.58, 8.73], [3.63, 6.19, 8.81], [8.79, 9.01, 8.84], [6.96, 0.85, 8.98], [6.46, 4.0, 9.2], [1.24, 1.13, 9.29], [9.1, 6.34, 9.32], [4.07, 9.03, 8.85], [7.63, 7.8, 10.2], [7.76, 2.46, 9.94], [2.67, 2.43, 10.25], [2.55, 7.62, 10.16], [5.29, 0.43, 9.98], [10.12, 4.73, 10.31], [10.18, 9.93, 10.16], [5.22, 5.33, 10.17], [9.19, 1.22, 11.25], [4.03, 3.87, 11.21], [6.14, 9.03, 11.21], [1.13, 6.34, 11.16], [3.58, 1.1, 11.54], [1.57, 9.1, 11.47], [6.69, 6.24, 11.53], [8.69, 4.01, 11.59], [3.88, 6.68, 11.63], [6.37, 1.62, 11.62], [8.98, 8.69, 11.68], [1.26, 3.55, 11.54], [2.58, 5.12, 12.42], [7.64, 0.05, 12.41], [9.9, 2.55, 12.77], [0.33, 7.69, 12.75], [5.44, 7.68, 12.75], [4.82, 2.54, 12.76], [7.67, 5.12, 13.11], [2.56, 10.23, 13.09], [6.35, 3.56, 13.89], [3.89, 8.68, 13.89], [1.23, 1.56, 13.89], [9.01, 6.68, 13.89], [6.68, 9.13, 14.01], [8.68, 1.11, 14.01], [3.56, 4.01, 14.01], [1.56, 6.23, 14.01], [1.11, 9.01, 14.35], [6.23, 6.35, 14.35], [4.01, 1.23, 14.35], [9.13, 3.89, 14.35], [2.56, 2.56, 15.34], [2.56, 7.68, 15.34], [7.68, 7.68, 15.34], [7.68, 2.56, 15.34], [0.0, 5.46, 15.34], [5.12, 9.9, 15.34], [5.12, 4.78, 15.34], [0.0, 0.34, 15.34], [4.01, 6.35, 16.34], [9.13, 9.01, 16.34], [1.11, 3.89, 16.34], [6.23, 1.23, 16.34], [8.68, 6.23, 16.67], [6.68, 4.01, 16.67], [1.56, 1.11, 16.67], [3.56, 9.13, 16.67], [9.01, 1.56, 16.79], [1.23, 6.68, 16.79], [3.89, 3.56, 16.79], [6.35, 8.68, 16.79], [7.68, 0.0, 17.56], [2.56, 5.12, 17.56], [4.78, 7.68, 17.9], [5.46, 2.56, 17.9], [0.34, 2.56, 17.9], [9.9, 7.68, 17.9], [2.56, 0.0, 18.24], [7.68, 5.12, 18.24], [1.23, 8.68, 19.01], [9.01, 3.56, 19.01], [6.35, 6.68, 19.01], [3.89, 1.56, 19.01], [1.56, 4.01, 19.13], [3.56, 6.23, 19.13], [8.68, 9.13, 19.13], [6.68, 1.11, 19.13], [6.23, 3.89, 19.47], [1.11, 1.23, 19.47], [9.13, 6.35, 19.47], [4.01, 9.01, 19.47], [7.68, 7.68, 20.46], [7.68, 2.56, 20.46], [2.56, 2.56, 20.46], [2.56, 7.68, 20.46], [5.12, 0.34, 20.46], [0.0, 4.78, 20.46], [0.0, 9.9, 20.46], [5.12, 5.46, 20.46], [9.13, 1.23, 21.46], [4.01, 3.89, 21.46], [6.23, 9.01, 21.46], [1.11, 6.35, 21.46], [3.56, 1.11, 21.79], [1.56, 9.13, 21.79], [6.68, 6.23, 21.79], [8.68, 4.01, 21.79], [3.89, 6.68, 21.91], [6.35, 1.56, 21.91], [9.01, 8.68, 21.91], [1.23, 3.56, 21.91], [2.54, 5.11, 22.73], [7.68, 0.02, 22.67], [9.92, 2.57, 23.02], [0.34, 7.66, 23.07], [5.42, 7.73, 22.98], [4.8, 2.56, 22.97], [7.72, 5.19, 23.32], [2.59, 10.17, 23.33], [6.38, 3.66, 23.98], [3.88, 8.62, 24.25], [1.25, 1.46, 24.07], [8.98, 6.73, 24.35], [6.64, 9.17, 24.26], [8.66, 1.16, 24.21], [3.61, 3.94, 24.26], [1.53, 6.25, 24.36], [1.12, 8.97, 24.57], [6.23, 6.45, 24.49], [4.09, 1.15, 24.48], [9.12, 3.97, 24.58], [2.64, 2.35, 25.47], [2.52, 7.78, 25.81], [7.51, 7.83, 25.58], [7.65, 2.67, 25.44], [10.22, 5.45, 25.66], [5.0, 9.86, 25.67], [5.11, 4.99, 25.37], [10.2, 0.23, 25.5], [3.81, 6.15, 26.55], [8.94, 9.08, 26.47], [1.3, 3.84, 25.91], [6.19, 1.32, 26.42], [6.54, 4.15, 26.68], [1.5, 0.97, 26.84], [3.36, 9.43, 27.03], [8.98, 1.64, 26.89], [1.28, 7.01, 27.39], [3.29, 3.14, 27.52], [6.25, 8.78, 27.07], [7.6, 0.1, 27.49], [2.29, 5.09, 27.49], [5.34, 2.8, 27.66], [0.42, 2.62, 27.54], [10.24, 4.66, 27.79], [0.25, 9.27, 41.11], [2.3, 0.05, 41.32], [1.27, 7.22, 38.93], [0.25, 9.27, 38.96], [0.25, 9.27, 36.65], [8.44, 8.25, 36.65], [1.27, 7.22, 34.36], [0.25, 9.27, 34.36], [0.33, 9.28, 32.07], [1.28, 7.24, 31.98], [1.26, 7.34, 29.59], [0.33, 9.31, 29.68], [1.28, 2.1, 41.11], [3.32, 3.13, 41.32], [2.3, 0.06, 38.93], [1.28, 2.1, 38.96], [1.27, 2.1, 36.65], [9.47, 1.08, 36.65], [2.3, 0.06, 34.36], [1.27, 2.1, 34.36], [1.3, 2.1, 32.05], [2.3, 0.06, 32.12], [2.48, 10.18, 28.73], [1.22, 2.13, 29.67], [2.3, 5.17, 41.11], [4.35, 6.2, 41.32], [3.32, 3.13, 38.93], [2.3, 5.18, 38.96], [2.3, 5.18, 36.65], [0.25, 4.15, 36.65], [3.32, 3.13, 34.36], [2.3, 5.18, 34.36], [2.29, 5.2, 32.04], [3.32, 3.12, 32.08], [3.24, 3.03, 29.85], [2.32, 5.19, 29.72], [7.42, 0.06, 41.11], [9.47, 1.08, 41.32], [8.44, 8.25, 38.93], [7.42, 0.06, 38.96], [7.42, 0.06, 36.65], [5.37, 9.27, 36.65], [8.44, 8.25, 34.36], [7.42, 0.06, 34.36], [7.43, 0.04, 32.08], [8.45, 8.23, 32.06], [8.43, 8.19, 29.92], [7.48, 0.03, 29.72], [8.44, 3.13, 41.11], [0.25, 4.15, 41.32], [9.46, 1.08, 38.93], [8.44, 3.13, 38.96], [8.44, 3.13, 36.65], [6.39, 2.1, 36.65], [9.47, 1.08, 34.36], [8.44, 3.13, 34.36], [8.48, 3.13, 32.13], [9.5, 1.06, 32.12], [9.55, 1.03, 30.0], [8.49, 3.12, 29.82], [9.47, 6.2, 41.11], [1.28, 7.22, 41.32], [0.25, 4.15, 38.93], [9.47, 6.2, 38.96], [9.47, 6.2, 36.65], [7.42, 5.18, 36.65], [0.25, 4.15, 34.36], [9.47, 6.2, 34.36], [9.5, 6.23, 32.12], [0.26, 4.17, 32.12], [0.13, 4.34, 29.91], [9.43, 6.28, 29.87], [4.35, 1.08, 41.11], [6.4, 2.1, 41.32], [5.37, 9.27, 38.93], [4.35, 1.08, 38.96], [4.35, 1.08, 36.65], [2.3, 0.06, 36.65], [5.37, 9.27, 34.36], [4.35, 1.08, 34.36], [4.31, 1.04, 32.03], [5.36, 9.26, 32.01], [5.36, 9.22, 29.78], [4.28, 1.04, 29.59], [5.37, 4.15, 41.11], [7.42, 5.17, 41.32], [6.39, 2.11, 38.93], [5.37, 4.15, 38.96], [5.37, 4.15, 36.65], [3.32, 3.13, 36.65], [6.39, 2.1, 34.36], [5.37, 4.15, 34.36], [5.34, 4.11, 32.06], [6.37, 2.09, 32.18], [6.58, 2.07, 30.07], [5.37, 4.06, 29.71], [6.4, 7.22, 41.11], [8.44, 8.25, 41.32], [7.42, 5.18, 38.93], [6.39, 7.22, 38.96], [6.39, 7.22, 36.65], [4.35, 6.2, 36.65], [7.42, 5.18, 34.36], [6.39, 7.22, 34.36], [6.36, 7.22, 32.09], [7.42, 5.19, 32.06], [7.4, 5.15, 29.89], [6.42, 7.2, 29.78], [3.32, 8.25, 41.11], [5.37, 9.27, 41.32], [4.35, 6.2, 38.93], [3.32, 8.25, 38.96], [3.32, 8.25, 36.65], [1.27, 7.22, 36.65], [4.35, 6.2, 34.36], [3.32, 8.25, 34.36], [3.29, 8.28, 32.04], [4.33, 6.2, 32.03], [4.42, 6.22, 29.86], [3.32, 8.28, 29.7]], "largest_force_eV_per_A": 0.044}, "notes_on_the_results": {"known_limit": "Against measurements of liquid metals on crystals with a gap, this method's works of separation did worse than predicting no change. They are those of ideal, clean faces, and can be many times the measured ones, above all on diamond, SiC and nitrides. Where our DFT code holds a lanthanide's 4f shell in the core, it uses pslibrary's PAW files with an added f projector. That projector was set by agreement with VASP, so a repeat in VASP isn't wholly independent. ", "warnings": ["The slab of Lu₂O₃ carries a field, by which its levels are put 0.99 eV lower at the interface than in its middle. The values are less sure for that.", "Alone, the slab of Lu₂O₃ has states deep in its gap, as a face that isn't fully reconstructed does. Its bare levels, the dipole and the work may therefore be far from a real surface's, and so may the line-up where the crystals hardly bond.", "The joined cell has rearranged, moving an atom of O in Lu₂O₃ by 2.3 Å, and another search could end elsewhere.", "Alone, the slab of Lu₂O₃ has rearranged, moving an atom of O by 1.6 Å. Its bare levels are that slab's, and the work is measured against it."]}, "run_times": ["structure search with the learned potential PET-MAD and D3 (280 atoms): 588 s on 16 vCPUs (AMD EPYC).", "r²SCAN+rVV10 potentials and edges of a bulk crystal in our DFT code (40 atoms): 13 s on 16 vCPUs (AMD EPYC).", "HSE06 band edges of a bulk crystal in our DFT code (40 atoms): 102 s on 60 vCPUs (AMD EPYC).", "r²SCAN+rVV10 relaxation of a slab in our DFT code (280 atoms): 4,659 s on 60 vCPUs (Intel Xeon).", "r²SCAN+rVV10 relaxation of a slab in our DFT code, 6 runs (160 to 280 atoms): 953 to 20,238 s each on 16 vCPUs (Intel Xeon).", "r²SCAN+rVV10 single point of a slab in our DFT code, 2 runs (280 atoms): 4,159 to 13,049 s each on 60 vCPUs (Intel Xeon).", "r²SCAN+rVV10 single point of a slab in our DFT code, 2 runs (160 atoms): 1,698 to 2,529 s each on 16 vCPUs (Intel Xeon).", "r²SCAN+rVV10 relaxation of a slab in our DFT code (120 atoms): 294 s on 16 vCPUs (Intel Xeon).", "r²SCAN+rVV10 single point of a slab in our DFT code (120 atoms): 178 s on 16 vCPUs (Intel Xeon)."]}